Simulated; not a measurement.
{"series": "Adsorption of the hydrides of group 16 on hydroxylated monoclinic ZrO₂(-111), with 4.5 bridging OH per nm²", "what_changes": "the element", "about": "These values are gathered from the members' own records, and the series may have further members that aren't given here. A pair of members is compared in the methods that have both. The methods disagree on it if two put it in opposite orders, each by more than any stated margin, and it's otherwise too close to tell if one is within that margin. Signs are counted likewise. A percentage is null where the mean size is within the margin. Agreement between methods doesn't show that they're right.", "quantities": [{"quantity": "adsorption energy, in eV", "methods_and_checks": ["Plane-wave PAW DFT, with one adsorbate in a periodic slab's cell. A learned potential proposed the poses, r²SCAN+rVV10 relaxed the best, and the other functionals took its lowest structure, which they relaxed again on metals and left as it was elsewhere, so another form may be lower in them. Each value is for the lowest structure found in which the adsorbate stays whole, counted from the clean slab and the free adsorbate, and is negative for binding. A member that reacted in every start, or in effect in its lowest structure, is missing. Reactions weren't searched for and no barrier was calculated, so a member with no remark on a lower product may be only metastable too. Members can also differ in their cell, as each one's coverage shows, and unlike surfaces in their slab's thickness and in how fully they're ended."], "members": [{"member": "H2O", "note": "0.8 per nm²; O bonded to the surface's Zr at 2.26 Å, hydrogen-bonded, with 1 Zr–O bond of the slab opened; its class is unchecked against measurements", "r²SCAN+rVV10": -1.23, "rev-vdW-DF2": -1.09, "RPBE-D3": -1.0, "HSE06-D3": -1.21, "ωB97M-V": -1.15}, {"member": "H2S", "note": "0.8 per nm²; S bonded to the surface's Zr at 2.92 Å, hydrogen-bonded; the search also met a lower product of a reaction, at -1.19 eV in r²SCAN+rVV10; its class is unchecked against measurements", "r²SCAN+rVV10": -0.72, "rev-vdW-DF2": -0.63, "RPBE-D3": -0.61, "HSE06-D3": -0.79, "ωB97M-V": -0.71}, {"member": "H2Se", "note": "0.8 per nm²; Se bonded to the surface's Zr at 3.06 Å; the search also met a lower product of a reaction, at -1.31 eV in r²SCAN+rVV10; its class is unchecked against measurements", "r²SCAN+rVV10": -0.68, "rev-vdW-DF2": -0.59, "RPBE-D3": -0.58, "HSE06-D3": -0.79, "ωB97M-V": -0.67}], "agreement": {"margin": 0.05, "all methods": {"on_each_member's_sign": {"agree": 3, "disagree": 0}, "on_each_pair's_order": {"agree": 2, "disagree": 0, "too_close_to_tell": 1}}, "rev-vdW-DF2 against r²SCAN+rVV10": {"on_each_member's_sign": {"agree": 3, "disagree": 0}, "on_each_pair's_order": {"agree": 2, "disagree": 0, "too_close_to_tell": 1}, "mean_difference": 0.107, "mean_absolute_difference_as_percent_of_the_mean_size": 12.2, "mean_absolute_difference_in_changes_between_members_as_percent_of_their_mean_size": 9.1}, "RPBE-D3 against r²SCAN+rVV10": {"on_each_member's_sign": {"agree": 3, "disagree": 0}, "on_each_pair's_order": {"agree": 2, "disagree": 0, "too_close_to_tell": 1}, "mean_difference": 0.147, "mean_absolute_difference_as_percent_of_the_mean_size": 16.7, "mean_absolute_difference_in_changes_between_members_as_percent_of_their_mean_size": 23.6}, "HSE06-D3 against r²SCAN+rVV10": {"on_each_member's_sign": {"agree": 3, "disagree": 0}, "on_each_pair's_order": {"agree": 2, "disagree": 0, "too_close_to_tell": 1}, "mean_difference": -0.0533, "mean_absolute_difference_as_percent_of_the_mean_size": 7.6, "mean_absolute_difference_in_changes_between_members_as_percent_of_their_mean_size": 23.6}, "ωB97M-V against r²SCAN+rVV10": {"on_each_member's_sign": {"agree": 3, "disagree": 0}, "on_each_pair's_order": {"agree": 2, "disagree": 0, "too_close_to_tell": 1}, "mean_difference": 0.0333, "mean_absolute_difference_as_percent_of_the_mean_size": 3.8, "mean_absolute_difference_in_changes_between_members_as_percent_of_their_mean_size": 12.7}}}]}